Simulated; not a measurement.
{"title": "Diffusion of Sn through Ti₂AlN, as an interstitial", "series": ["Guests in Ti₂AlN, between the sites", "Sn in conducting nitrides, between the sites"], "method": "Plane-wave PAW DFT in our DFT code, in a neutral periodic cell of the ideal crystal, of fixed size, at 0 K, with no zero-point energy or spin–orbit coupling. The learned potential PET-OMat-S 1.0 proposed starting structures, and gives none of the values. r²SCAN relaxed them with quicker settings: a 2×2×2 k-mesh, a smearing of 0.2 eV, coarser grids, larger cores for a host's late metals, and plane waves that fade out around 390 eV. r²SCAN's energies are single points at those structures, on a 6×6×5 mesh (interpolated from a coarser one) with that cutoff at 510 eV and a search for lower electronic and magnetic states, and are extrapolated from a smearing of 0.1 eV to none. PBEsol, RPBE and optB86b-vdW gave single points on the coarse mesh, with spin only where r²SCAN has moments and with those structures stretched to each one's own lattice, and take r²SCAN's correction for the mesh.", "search": "The potential found 18 forms and tried 92 paths between them. r²SCAN then made 28 relaxations, screened the saddles that could matter by single points, and made 14 climbing-image elastic bands, from bent starts. No saddle's vibrations were calculated. The search lets the guest push out a host atom that stays near, but adds no other defect to the ideal crystal. This is diffusion through the perfect lattice, while in a real film grain boundaries are often much faster.", "definitions": "The migration barrier is the highest saddle of the lowest path found on which the guest can travel without end, over the defect's lowest form. The highest saddle over the guest's own element is the solution energy plus the barrier. The guest comes from white (β) Sn. A relaxation volume is by how much the defect would swell the crystal at a fixed shape (which the bulk modulus also assumes), and directions are on the conventional cell's three axes.", "known_errors": "Interstitials' barriers in compounds haven't been checked against measurements. In tests, a final mesh 1.6 times as dense moved 9 barriers by 0.01 eV on average (0.4% of their size, and 0.03 eV at most), and 21 vacancies' formation energies by 0.03 eV on average (1.4% of their size, and 0.13 eV at most). Cells of twice the size moved 14 barriers by 0.09 eV on average (3.0% of their size, and 0.39 eV at most), and 12 vacancies' formation energies by 0.07 eV on average (2.3% of their size, and 0.29 eV at most). VASP in our DFT code's place moved 7 barriers by 0.01 eV on average (0.3% of their size, and 0.02 eV at most), and 4 vacancies' formation energies by 0.01 eV on average (0.3% of their size, and 0.02 eV at most). The search can miss a lower path or form. Of 53 routes that a test searched again, twice as hard and with other potentials, 4 ended with a saddle or a resting form over 0.1 eV lower, and 2 with one that much higher, by up to 23% of the barrier. ", "host": {"name": "Ti₂AlN", "structure": "layered MAX phase", "space_group": "P6_3/mmc (194)", "r²SCAN lattice constants, Å": [2.977, 2.977, 13.621], "r²SCAN bulk modulus, GPa": 167, "supercell": "128 sites, at least 11.91 Å from their images", "formation energy, eV per atom": {"r²SCAN": -1.3, "PBEsol": -1.29, "RPBE": -1.07, "optB86b-vdW": -1.28}, "r²SCAN mean Bader charges, e": {"Ti": 1.36, "Al": -0.84, "N": -1.88}}, "values": {"migration barrier, eV": {"r²SCAN": 1.24, "PBEsol": 1.2, "RPBE": 1.19, "optB86b-vdW": 1.21}, "solution energy, eV": {"r²SCAN": 2.16, "PBEsol": 2.2, "RPBE": 2.25, "optB86b-vdW": 2.17}, "highest saddle over the guest's own element, eV": {"r²SCAN": 3.4, "PBEsol": 3.4, "RPBE": 3.45, "optB86b-vdW": 3.38}, "directions": "That barrier is for travel within the (0 0 1) plane or any equivalent.", "migration barrier in all three dimensions (an upper bound), eV": {"r²SCAN": 12.98, "PBEsol": 12.7, "RPBE": 11.97, "optB86b-vdW": 12.45}, "agreement": "r²SCAN, PBEsol, RPBE and optB86b-vdW put the migration barrier from 1.19 to 1.24 eV, a spread of 4% of r²SCAN's value."}, "rates": {"about": "Each is log₁₀ of a rate in s⁻¹, as ν exp(−E/kT) with that functional's energy. ν is 1.8 THz, the frequency in a sine-shaped well of the limiting hop's r²SCAN height, length and mass. That leaves out the entropy and the number of equivalent hops, which can add two or more decades, and an error of 0.1 eV is 0.75 decades at 400 °C.", "one interstitial's passages over the highest saddle": {"100 °C": {"r²SCAN": -4.5, "PBEsol": -4.0, "RPBE": -3.9, "optB86b-vdW": -4.1}, "400 °C": {"r²SCAN": 3.0, "PBEsol": 3.2, "RPBE": 3.3, "optB86b-vdW": 3.2}, "800 °C": {"r²SCAN": 6.4, "PBEsol": 6.6, "RPBE": 6.6, "optB86b-vdW": 6.6}}}, "the lowest form, in r²SCAN": {"form": "The guest is on a site of Al, 0.02 Å from its centre. Empty or shared site: Al (3.0 Å from the guest). An atom of Al (3.3 Å from the guest) lies off the sites, 2.32 Å from an atom of Al. An atom of Al (3.5 Å from the guest) lies off the sites, 2.32 Å from an atom of Al.", "guest's nearest atoms' distances, Å": {"Ti": [2.82, 2.82, 2.85, 2.85, 2.86, 2.86], "Al": [3.03, 3.04, 3.06, 3.08, 3.27, 3.35, 3.45]}, "guest's moment, μB": 0.0, "relaxation volume, Å³": 16.1, "atoms around the guest (x y z from it, Å)": "Ti 1.49 0.85 -2.23; Ti 1.49 0.85 2.23; Ti -1.52 0.86 2.25; Ti -1.52 0.86 -2.25; Ti -0.01 -1.76 -2.25; Ti -0.01 -1.76 2.25; Al -1.52 -2.62 0.00; Al -3.04 -0.02 0.00; Al -1.54 2.64 0.00; Al 1.50 -2.68 0.00; Al 2.82 1.66 0.00; Al 3.29 -0.62 0.00; Al 1.15 3.26 0.00"}, "the highest saddle, in r²SCAN": {"on a hop in which": "an atom of Al moves 3.31 Å, an atom of Al moves 3.31 Å, the guest moves 3.0 Å, an atom of Al moves 1.68 Å and an atom of Al moves 1.68 Å", "guest's nearest atoms' distances, Å": {"Al": [2.51, 2.51, 2.66, 2.93], "Ti": [2.64, 2.64, 2.99, 2.99, 3.0, 3.0]}, "guest's moment, μB": 0.0, "relaxation volume, Å³": 19.1, "atoms around the guest (x y z from it, Å)": "Al -1.36 2.10 0.00; Al 1.14 -2.23 0.00; Ti 1.07 0.61 2.34; Ti 1.07 0.61 -2.34; Al -2.30 -1.33 0.00; Al 2.54 1.46 0.00; Ti -1.95 0.57 2.19; Ti -1.95 0.57 -2.19; Ti -0.48 -1.98 2.19; Ti -0.48 -1.98 -2.19; N -0.47 -0.27 3.42; N -0.47 -0.27 -3.42"}, "path": {"about": "Energies here are r²SCAN's with the quicker settings, over form A, which is the lowest with the final ones. These hops can be repeated without end, and each round advances the guest by 2.58 Å along [1 2 0] on average.", "forms": {"A": {"energy, eV": 0.0, "form": "The guest is on a site of Al, 0.02 Å from its centre. Empty or shared site: Al (3.0 Å from the guest). An atom of Al (3.3 Å from the guest) lies off the sites, 2.32 Å from an atom of Al. An atom of Al (3.5 Å from the guest) lies off the sites, 2.32 Å from an atom of Al."}}, "hops": [{"from": "A", "to": "A", "in which": "an atom of Al moves 3.31 Å, an atom of Al moves 3.31 Å, the guest moves 3.0 Å, an atom of Al moves 1.68 Å and an atom of Al moves 1.68 Å", "top, eV": 1.22}, {"from": "A", "to": "A", "in which": "an atom of Al moves 2.26 Å, an atom of Al moves 1.67 Å and an atom of Al moves 1.67 Å", "top, eV": 0.71}]}, "run_times": ["r²SCAN relaxation of the perfect supercell, in our DFT code (128 atoms): 70 s on 16 vCPUs (AMD EPYC).", "r²SCAN single points at the full cutoff, on the fine mesh with a search for lower electronic states, and on the coarse mesh, in our DFT code (128 atoms): 373 s on 32 vCPUs (AMD EPYC).", "single points in PBEsol, RPBE, optB86b-vdW, in our DFT code (128 atoms): 147 s on 8 vCPUs (AMD EPYC).", "relaxations of a reference crystal or molecule in each functional, in our DFT code, 10 runs (1 to 8 atoms): 6 to 39 s each on 8 vCPUs (AMD EPYC, Intel Xeon).", "a search for forms and paths with the learned potential PET-OMat-S 1.0, which only proposes structures (129 atoms): 2,845 s on 8 vCPUs (AMD EPYC).", "a stretch of the search for the lowest path, which is many r²SCAN relaxations and elastic bands, in our DFT code (129 atoms): 652 s on one H100.", "r²SCAN single points at the full cutoff, on the fine mesh with a search for lower electronic states, and on the coarse mesh, in our DFT code, 4 runs (129 atoms): 36 to 108 s each on one H100.", "single points in PBEsol, RPBE, optB86b-vdW, in our DFT code (129 atoms): 43 s on one H100."]}